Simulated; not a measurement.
{"formula": "NaAl(CN2)2", "space_group": "Pbcn", "property": "band gap", "method": {"name": "HSE06, without phonons or spin–orbit coupling, but for the values that name the coupling", "program": "dft", "known_error": "In our tests on crystals other than halides to which it gave 4 to 6 eV, HSE06 missed 14 measured band gaps by 0.4 eV on average, nearly always too narrow, and 28 edges of absorption by as much, either way."}, "notes": ["Coordinates of k are in the reciprocal axes of the conventional cell."], "structure": {"cell": {"a": 9.157, "b": 6.891, "c": 5.513}, "sites": [["Na", "4c", 0, 0.1179, 0.25], ["Al", "4c", 0, 0.6113, 0.25], ["C", "8d", 0.243, 0.3621, 0.0953], ["N", "8d", 0.1138, 0.4084, 0.0622], ["N", "8d", 0.1304, 0.1791, 0.625]], "relaxed_in": "r²SCAN", "starting_structure": "a guess, made by putting other elements into another crystal's structure, and relaxing or resizing it with learned potentials"}, "values": {"band_gap_eV": 4.95, "gap_type": "direct", "valence_top_at": "Γ", "conduction_bottom_at": "Γ", "least_direct_gap_eV": 4.95, "band_gap_with_spin_orbit_eV": 4.95}, "ground_state": {"method": "r²SCAN", "program": "dft", "energy_above_hull_meV_per_atom": 0, "band_gap_eV": 4.14, "magnetic_order": "none"}, "notes_on_the_results": {"notes": ["The valence bands are as high at a point near k = (0, 0, 0.11), to within 0.01 eV.", "Spin–orbit coupling doesn't change the gap in r²SCAN on this structure, and so is taken not to change HSE06's."]}, "run_times": {"this_property": ["HSE06 single point with band energies (32 atoms, 18 k-points, bands at 7 k-points): 20 s on 16 vCPUs (Intel Xeon).", "r²SCAN+SOC single point with band energies (32 atoms, 36 k-points, with a search for the band edges over many further k-points): 40 s on 16 vCPUs (Intel Xeon).", "Together these used 16 vCPU-minutes.", "Of these, the runs added for a study of the band edges with spin–orbit coupling (methods run: r²SCAN+SOC) used 11 vCPU-minutes.", "A calculation may also rest on runs that weren't added for it."]}}